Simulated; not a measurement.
{"film": "amorphous Ga–Zn oxide (Ga:Zn = 2:1)", "defect": "an oxygen vacancy", "series": "Oxygen vacancies in amorphous Ga–Zn oxide (Ga:Zn = 2:1), from site to site", "method": "Plane-wave PAW DFT in our DFT code, at the one k-point (¼, ¼, ¼) and at the film's own fixed lattice. r²SCAN found the structures, with the middle of a smooth cutoff at 330 eV in the searches and then at 540 eV. HSE06, DD-PBE0 and HISS are single points at those structures, at 510 eV. DD-PBE0 has 1/ε∞ = 0.313 of exact exchange, by the film's calculated ε∞, and HISS is a double range-separated hybrid. An even number of electrons was relaxed without spin, and then tested for a lower magnetic state in r²SCAN, but in the hybrids only at saddles with a narrow gap. \"HSE06, relaxed\" is no single point, but has each structure converged again in HSE06. At each charge DFT relaxed starting structures about the site, and for a full shell that stayed there a learned potential proposed more. The lowest form at the site was taken, which needn't be the lowest in the cell. Where hops were searched, it then settled, step by step, into any lower minimum that it reaches with its electrons kept, either over less than 0.2 eV or, if that minimum is no hop away, by a way no higher than its lowest hop. Values are for the settled form unless they say otherwise. A vacancy lies at that O site of the perfect film which is left over when all O are matched to those by the least movement, so it can move while trapped electrons stay on some of the same metals. An ionised one often settles at another site, and its main level then includes that move. Annealing, which wasn't done, would let an ionised one find lower sites and the glass close up further about it, and so raise its levels. A hop moves an O or H by over 1.5 Å to another site, or changes what an H is bonded to. It keeps any trapped electrons at every minimum and saddle on its way, and in r²SCAN has a barrier back of at least 0.15 eV. Its barrier is r²SCAN's highest saddle over the start, with no zero-point energy or correction for images. Where it has several, those within 0.1 eV of that one were tested too, and some lower ones, as where its prefactor is large. Its rate adds the waiting time over any of them that lengthens the wait by a quarter or more in some method. An untested one may still be the slowest. A rate is along that one way, and counts no time in any minimum but the start. A hop's end may fall further. A single hop may be undone, so these aren't the activation energies of diffusion. Climbing-image nudged elastic bands (NEBs) ran towards the likeliest neighbouring minima. A saddle was sought at each hump, and any that converged was relaxed down both sides, until saddles, or NEBs with no hump, joined the two ends, or a few rounds had run. The lowest hops found are given, with each sort of end in turn. Rates are from harmonic transition-state theory with quantum modes and no thermal expansion, times Skodje and Truhlar's tunnelling factor for a parabolic barrier. A prefactor is one saddle's rate divided by exp(−barrier/kT), so it includes the zero-point energy, which the barrier leaves out. Every method's rate has r²SCAN's prefactor, in which any other mode within 15 cm⁻¹ of zero counts as 15. The modes are the whole cell's, at the lower cutoff. Structures and charges are r²SCAN's. In, Ga and Zn count as bonded to O within 2.65, 2.35 and 2.5 Å, and to H within 2.45, 2.2 and 2.25. A bond to O is broken or made if it passes that by 0.15 Å on both sides. Coordinates are in Å from the O, the vacant site, the H or the middle of two H.", "film's_making": "The film is modelled by 8 cubic, periodic and stoichiometric cells of 168 atoms, with no surface and no hydrogen of their own. A learned potential cooled each from a melt, at 10 K/ps from 1,900 to 700 K, at no pressure. r²SCAN relaxed the cells to zero pressure, though a cube keeps a shear stress of about 1 GPa, and aged them: it put a vacancy (neutral, and +2) or a proton at each O, or a hydride beside each metal atom, relaxed, undid that and relaxed again, and kept any form that was over 0.04 eV lower with no O–O or metal–metal bond. A wider search can still find lower ones. A sputtered or ALD film isn't made so, and its structure may differ.", "known_errors": "At 34 sites r²SCAN's search was repeated with twice the effort and another seed. Of their 50 lowest barriers, 37 stayed within 0.05 eV. The rest moved by a median of 24%, and three several-fold, mostly as the defect began in another form. At the full cutoff and with opposite finite differences, 12 hops' r²SCAN prefactors moved by 0.08 of a decade (root mean square; 20%), but the harmonic approximation itself wasn't tested. Converged again in cells eight times as large, in r²SCAN at the lower cutoff, 61 barriers moved by 0.10 eV (root mean square; 12% of their mean), and most where the defect rearranges the film widely. Nine more had saddles whose filled level lay over r²SCAN's conduction edge or within 0.3 eV of it, and at least four of those ionised. Even with their electrons kept at the defect, the nine fell by 25% on average (17% in HSE06 at those structures), and two by over 75%. At the same structures, 31 r²SCAN barriers differed in VASP by 0.05 eV (root mean square; 6%). Against the RPA at the same structures, 36 barriers of defects with H were on average 12% lower in r²SCAN, and 7 to 8% in HSE06 and DD-PBE0, while HISS's scattered by 12%. For 24 of bare vacancies, the root mean square difference was 5% in HSE06 and DD-PBE0, 10% in r²SCAN and 14% in HISS. ", "lab_check": "We found no measured barrier or rate that is known to be this defect's, so these values are unchecked. Models of films' anneals and transistors' drift that were built on like calculations have missed their tests against measurements.", "cell": {"atoms": "Ga48 Zn24 O96", "side_Å": 12.79, "film's_density_g/cm³": 5.08}, "site": "cell 5, site 133 (Ga3), an O that was chosen at random, apart from its cell's others", "charges": [{"charge": "+2", "start": {"vacant_O_site_in_the_perfect_film": {"its_metals_(and_how_many_O_each_has)": "Ga at 1.85 Å (4 O), Ga at 1.89 Å (4 O), Ga at 1.89 Å (4 O)", "Bader_charge_e": -1.33, "electron's_potential_energy_over_the_mean_at_O_eV": -0.62}}, "search": "13 relaxations at neighbouring places, 48 NEBs and 47 saddles", "hops": [{"hop": "the vacancy moves", "saddles_on_the_way": 4, "at_the_highest": "a rearrangement on the way", "film's_change": {"furthest_move": "O by 3.28 Å", "move_over_0.5_Å": "12 O, 4 Ga and 2 Zn", "bonds_broken": "4 Ga–O and 4 Zn–O", "bonds_made": "5 Ga–O and 4 Zn–O"}, "saddle": {"its_unstable_mode_moves_most": "Zn", "moving_O's_metals": "Ga at 1.85 Å (4 O), Ga at 1.87 Å (5 O)", "atoms_within_3.5_Å_of_the_moving_O_xyz": "O 0.00 0.00 0.00; Ga -0.73 -0.41 1.66; Ga -0.85 -0.65 -1.54; Ga 0.59 2.10 0.92; Zn 1.28 -2.28 -0.47; O 0.00 1.16 2.40; Zn 1.68 1.45 -1.54; O -1.97 -1.92 -0.19; O 0.37 0.48 -2.69; O 2.44 1.40 0.35; O 0.36 -2.00 -2.09; O -1.14 2.76 0.40; O -2.64 -0.37 1.81; O -0.20 -1.77 2.74; O -2.53 -0.52 -2.28; Zn 3.29 -0.17 1.13", "imaginary_wavenumber_cm⁻¹": 78}, "end": {"metals_about_the_emptied_site": "Ga3"}, "end_over_the_start_eV": {"r²SCAN": -0.38, "HSE06": -0.53, "DD-PBE0": -0.54, "HISS": -0.54, "HSE06, relaxed": -0.53}, "barrier_eV": {"r²SCAN": 0.39, "HSE06": 0.36, "DD-PBE0": 0.41, "HISS": 0.47, "HSE06, relaxed": 0.37}, "barrier's_range_across_methods": {"eV": 0.11, "percent_of_their_mean": 27}, "zero-point_change_eV": -0.03, "other_saddles_that_slow_it": [{"over_r²SCAN's_highest_eV": {"r²SCAN": -0.05, "HSE06": -0.07, "DD-PBE0": -0.07, "HISS": -0.02}, "imaginary_wavenumber_cm⁻¹": 51, "zero-point_change_eV": -0.04, "prefactor_THz": {"100 °C": 44.0, "250 °C": 40.0, "400 °C": 38.0}}, {"over_r²SCAN's_highest_eV": {"r²SCAN": -0.07, "HSE06": -0.07, "DD-PBE0": -0.09, "HISS": -0.13}, "imaginary_wavenumber_cm⁻¹": 64, "zero-point_change_eV": -0.01, "prefactor_THz": {"100 °C": 6.8, "250 °C": 7.1, "400 °C": 7.3}}, {"over_r²SCAN's_highest_eV": {"r²SCAN": -0.08, "HSE06": -0.09, "DD-PBE0": -0.14, "HISS": -0.21}, "imaginary_wavenumber_cm⁻¹": 52, "zero-point_change_eV": 0.0, "prefactor_THz": {"100 °C": 12.0, "250 °C": 14.0, "400 °C": 15.0}}], "rates": {"100 °C": {"prefactor_THz": 18.0, "log10_of_the_rate_per_second": {"r²SCAN": 7.8, "HSE06": 8.2, "DD-PBE0": 7.6, "HISS": 6.8, "HSE06, relaxed": 8.1}, "range_in_decades": 1.4}, "250 °C": {"prefactor_THz": 17.0, "log10_of_the_rate_per_second": {"r²SCAN": 9.2, "HSE06": 9.5, "DD-PBE0": 9.1, "HISS": 8.6, "HSE06, relaxed": 9.5}, "range_in_decades": 0.9}, "400 °C": {"prefactor_THz": 17.0, "log10_of_the_rate_per_second": {"r²SCAN": 10.0, "HSE06": 10.2, "DD-PBE0": 9.9, "HISS": 9.5, "HSE06, relaxed": 10.2}, "range_in_decades": 0.7}}, "notes": ["Its rates count the other saddles given too, while the barrier and the prefactor beside them are those of r²SCAN's highest alone. A height over it is from single points at both saddles, as the search left them, with spin tested only at a narrow gap. Relaxed HSE06 takes HSE06's."]}, {"hop": "the vacancy moves", "saddles_on_the_way": 2, "at_the_highest": "a rearrangement on the way", "film's_change": {"furthest_move": "Ga by 1.55 Å", "move_over_0.5_Å": "5 Ga, 6 O and 3 Zn", "bonds_broken": "4 Ga–O and 2 Zn–O", "bonds_made": "5 Ga–O and 1 Zn–O"}, "saddle": {"its_unstable_mode_moves_most": "O", "moving_O's_metals": "Ga at 1.81 Å (4 O), Zn at 1.96 Å (4 O)", "atoms_within_3.5_Å_of_the_moving_O_xyz": "O 0.00 0.00 0.00; Ga -1.37 -1.09 0.44; Zn 1.06 1.48 -0.72; Ga -1.41 1.68 0.87; Ga 1.68 -1.70 -0.22; O 2.72 0.33 -0.55; O -2.55 0.15 1.18; O 2.13 -1.22 1.51; O -0.73 -2.28 1.74; O 0.06 3.03 0.50; O -2.34 0.70 -2.08; O 0.59 2.18 -2.37; O -2.47 -2.13 -0.53; Ga 0.96 -1.33 2.95; O 0.70 -3.33 -0.22; O -0.65 -0.49 3.33", "imaginary_wavenumber_cm⁻¹": 238}, "end": {"metals_about_the_emptied_site": "Ga2Zn"}, "end_over_the_start_eV": {"r²SCAN": 0.2, "HSE06": 0.11, "DD-PBE0": 0.13, "HISS": 0.12, "HSE06, relaxed": 0.11}, "barrier_eV": {"r²SCAN": 1.03, "HSE06": 1.03, "DD-PBE0": 1.08, "HISS": 1.18, "HSE06, relaxed": 1.03}, "barrier's_range_across_methods": {"eV": 0.15, "percent_of_their_mean": 14}, "zero-point_change_eV": -0.05, "rates": {"100 °C": {"prefactor_THz": 580.0, "log10_of_the_rate_per_second": {"r²SCAN": 0.8, "HSE06": 0.9, "DD-PBE0": 0.2, "HISS": -1.2, "HSE06, relaxed": 0.9}, "range_in_decades": 2.1}, "250 °C": {"prefactor_THz": 520.0, "log10_of_the_rate_per_second": {"r²SCAN": 4.8, "HSE06": 4.8, "DD-PBE0": 4.3, "HISS": 3.4, "HSE06, relaxed": 4.8}, "range_in_decades": 1.5}, "400 °C": {"prefactor_THz": 500.0, "log10_of_the_rate_per_second": {"r²SCAN": 7.0, "HSE06": 7.0, "DD-PBE0": 6.6, "HISS": 5.9, "HSE06, relaxed": 7.0}, "range_in_decades": 1.1}}}, {"hop": "the vacancy moves", "saddles_on_the_way": 5, "film's_change": {"furthest_move": "Zn by 2.62 Å", "move_over_0.5_Å": "8 Zn, 19 O and 6 Ga", "bonds_broken": "4 Ga–O and 10 Zn–O", "bonds_made": "5 Ga–O and 9 Zn–O"}, "saddle": {"its_unstable_mode_moves_most": "O", "moving_O's_metals": "Ga at 1.83 Å (4 O), Ga at 1.87 Å (4 O)", "atoms_within_3.5_Å_of_the_moving_O_xyz": "O 0.00 0.00 0.00; Ga 0.12 -1.48 1.07; Ga 1.70 0.52 -0.58; Ga -1.76 -0.85 -1.79; Zn -0.83 2.17 1.36; O 1.52 -2.38 0.20; O -1.06 2.67 -0.47; O 0.12 -0.83 2.82; O 2.15 -0.48 -2.08; O -2.30 0.91 1.91; O 2.02 2.25 -1.04; O -0.49 -1.56 -2.80; O -2.13 0.79 -2.37; O -0.97 -2.99 1.02; O 3.30 -0.02 0.29", "imaginary_wavenumber_cm⁻¹": 97}, "end": {"metals_about_the_emptied_site": "Ga2Zn"}, "end_over_the_start_eV": {"r²SCAN": 1.58, "HSE06": 1.53, "DD-PBE0": 1.51, "HISS": 1.49, "HSE06, relaxed": 1.52}, "barrier_eV": {"r²SCAN": 1.79, "HSE06": 1.74, "DD-PBE0": 1.71, "HISS": 1.65, "HSE06, relaxed": 1.73}, "barrier's_range_across_methods": {"eV": 0.14, "percent_of_their_mean": 8}, "zero-point_change_eV": 0.08, "rates": {"100 °C": {"prefactor_THz": 1.2, "log10_of_the_rate_per_second": {"r²SCAN": -12.1, "HSE06": -11.4, "DD-PBE0": -11.0, "HISS": -10.3, "HSE06, relaxed": -11.3}, "range_in_decades": 1.9}, "250 °C": {"prefactor_THz": 2.0, "log10_of_the_rate_per_second": {"r²SCAN": -5.0, "HSE06": -4.5, "DD-PBE0": -4.1, "HISS": -3.6, "HSE06, relaxed": -4.4}, "range_in_decades": 1.3}, "400 °C": {"prefactor_THz": 2.5, "log10_of_the_rate_per_second": {"r²SCAN": -1.0, "HSE06": -0.6, "DD-PBE0": -0.4, "HISS": 0.0, "HSE06, relaxed": -0.6}, "range_in_decades": 1.0}}}]}, {"charge": "0", "start": {"vacant_O_site_in_the_perfect_film": {"its_metals_(and_how_many_O_each_has)": "Ga at 1.85 Å (4 O), Ga at 1.89 Å (4 O), Ga at 1.89 Å (4 O)", "Bader_charge_e": -1.33, "electron's_potential_energy_over_the_mean_at_O_eV": -0.62}, "trapped_electrons": {"of_the_highest_filled_level": "Ga with 3 O has 21% (and gains 0.61 e), Ga with 3 O has 21% (and gains 0.63 e)", "closest_of_those_metals": "Ga–Ga at 2.37 Å, against 2.90 in the perfect film"}}, "search": "14 relaxations at neighbouring places, 39 NEBs and 38 saddles", "ionising": "It can give electrons to the conduction band. In r²SCAN the lowest such way found has its top 1.84 eV over the start. That is only an upper bound, and has no rate, since the band lies well over its true edge at this k-point.", "hops": [{"hop": "the vacancy moves", "saddles_on_the_way": 3, "film's_change": {"furthest_move": "O by 2.95 Å", "move_over_0.5_Å": "13 O, 3 Ga and 5 Zn", "bonds_broken": "6 Ga–O and 5 Zn–O", "bonds_made": "6 Ga–O and 8 Zn–O"}, "saddle": {"its_unstable_mode_moves_most": "O", "moving_O's_metals": "Ga at 1.82 Å (4 O), Ga at 1.88 Å (3 O), Ga at 2.32 Å (4 O)", "atoms_within_3.5_Å_of_the_moving_O_xyz": "O 0.00 0.00 0.00; Ga -0.87 0.63 1.46; Ga 1.12 1.11 -1.02; Ga 1.99 0.03 1.20; O -2.60 0.37 0.96; O 1.49 -1.72 1.73; O 1.31 -0.02 -2.65; Zn -2.66 1.01 -0.95; O -0.23 2.33 1.92; O -0.01 2.13 -2.19; O -0.54 -0.42 3.01; Zn -0.68 0.43 -3.29; O -2.04 2.73 -0.46; Ga 0.05 -2.20 2.70", "imaginary_wavenumber_cm⁻¹": 197}, "end": {"trapped_electrons": {"of_the_highest_filled_level": "Ga with 3 O has 24% (and gains 0.77 e), Ga with 4 O has 13% (and gains 0.37 e)", "closest_of_those_metals": "Ga–Ga at 2.68 Å, against 4.55 in the perfect film"}, "metals_about_the_emptied_site": "Ga2Zn2"}, "end_over_the_start_eV": {"r²SCAN": 0.76, "HSE06": 0.76, "DD-PBE0": 0.83, "HISS": 1.01, "HSE06, relaxed": 0.74}, "barrier_eV": {"r²SCAN": 1.74, "HSE06": 1.78, "DD-PBE0": 1.89, "HISS": 2.11, "HSE06, relaxed": 1.77}, "barrier's_range_across_methods": {"eV": 0.37, "percent_of_their_mean": 20}, "zero-point_change_eV": -0.06, "rates": {"100 °C": {"prefactor_THz": 430.0, "log10_of_the_rate_per_second": {"r²SCAN": -8.9, "HSE06": -9.5, "DD-PBE0": -10.9, "HISS": -13.9, "HSE06, relaxed": -9.3}, "range_in_decades": 5.0}, "250 °C": {"prefactor_THz": 360.0, "log10_of_the_rate_per_second": {"r²SCAN": -2.2, "HSE06": -2.6, "DD-PBE0": -3.7, "HISS": -5.8, "HSE06, relaxed": -2.5}, "range_in_decades": 3.6}, "400 °C": {"prefactor_THz": 340.0, "log10_of_the_rate_per_second": {"r²SCAN": 1.5, "HSE06": 1.2, "DD-PBE0": 0.4, "HISS": -1.3, "HSE06, relaxed": 1.2}, "range_in_decades": 2.8}}}]}], "note_on_the_runs": "A run of rough relaxations has up to four, with the time of all and the steps of the longest.", "run_times": ["rough r²SCAN relaxations of a search, in our DFT code, 8 runs (167 atoms): 103 to 983 s each on 4 vCPUs (AMD EPYC, Intel Xeon).", "rough r²SCAN bands, with their saddles and descents, in our DFT code, 80 runs (167 atoms): 171 to 5,703 s each on 4 vCPUs (AMD EPYC, Intel Xeon).", "rough r²SCAN bands, with their saddles and descents, in our DFT code, 7 runs (167 atoms): 199 to 2,128 s each on 8 vCPUs (AMD EPYC, Intel Xeon).", "r²SCAN saddle search and single point, in our DFT code, 5 runs (167 atoms): 188 to 2,962 s each on 8 vCPUs (AMD EPYC, Intel Xeon).", "single points in HSE06, DD-PBE0, HISS, with the search for lower states, in our DFT code, 8 runs (167 atoms): 36 to 106 s each on one H100.", "HSE06 saddle search and single point, in our DFT code, 4 runs (167 atoms): 24 to 33 s each on one H100.", "r²SCAN relaxation and single point, in our DFT code, 4 runs (167 atoms): 170 to 543 s each on 8 vCPUs (AMD EPYC, Intel Xeon).", "HSE06 relaxation and single point, in our DFT code, 4 runs (167 atoms): 19 to 33 s each on one H100.", "the whole cell's rough r²SCAN force constants, by finite differences, in our DFT code, 9 runs (167 atoms): 159 to 233 s each on one H100.", "single points in r²SCAN, HSE06, DD-PBE0, HISS, with the search for lower states, in our DFT code, 4 runs (167 atoms): 44 to 62 s each on one H100."]}